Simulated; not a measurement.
{"material": "Pnma NiSi(001) on Pnna GeAsSe(001)", "family": "metals on semiconductors and insulators", "design": {"substrate": "GeAsSe", "film": "NiSi", "fit": 1}, "method": "One abrupt interface between two stoichiometric slabs in vacuum, at 0 K, with the film strained to the substrate. Indices are on the axes of each space group's standard setting. Each crystal was relaxed beforehand in r²SCAN+rVV10 in VASP. The learned potential PET-MAD ranked its faces and endings, and with D3 chose the arrangement, and but for magnetic metals and some other magnets set the film's thinning and inner displacements and each slab's far face, which DFT holds as they are. r²SCAN+rVV10 in our DFT code (PAW, 480 eV, dipole correction) relaxed up to 6 Å on each side of the interface, and the same atoms of each slab alone, for up to three pairs of endings. The values are those of the pair with the highest work of separation less the cost of its two cuts, which is the potential's less what the bare slabs gain in DFT. Band edges are those of the unstrained bulk crystals in HSE06, plus any spin–orbit shift from r²SCAN in VASP, lined up by the atoms' potentials in each slab's middle, and followed to the interface along any field there.", "check_against_measurements": {"summary": "The barriers were compared with published measurements on 249 pairs, whatever face was measured and with a pair's two barriers related by its measured gap, and were 0.45 eV off for electrons and 0.53 for holes (root mean square), with the largest misses on wide gaps. Their differences between two substrates under one metal beat predicting none, though for electrons only narrowly without the gaps of over 5 eV, but those between two metals on one substrate didn't: they were 0.44 eV off against 0.38, though 70% of those measured at 0.2 eV or more had the right sign. The works were compared with those of 62 pairs, mostly from liquid drops on ceramics or glass and then raised by 28% (the median by which the solid metals' calculated surface energies exceed their liquids' measured surface tensions), and were 0.76 J/m² too high on average, most of all on nitrides, SiC and diamond, and their differences were worse than predicting none (1.04 against 0.54 J/m²). The dipole is unchecked. Where two metals' barriers were calculated to differ by 0.65 eV or more, the measured difference was typically a third of that, so a ranking of metals is the calculation's, and may not hold in real contacts. The 25 electron barriers that were calculated at 0.6 eV or less, with 1.5 eV or more for holes, were 0.5 eV too low on average. About a fifth of the library was added after this comparison: most of its magnets, ordered alloys and semimetals, every crystal of over 24 atoms, and those with Pr, Nd or a noble gas. Eleven electron barriers with those metals, seven of them Cr's, were then 0.77 eV off, or 0.43 without Cr on BN, which was 2.2 eV too low. Three more were stopped unfinished.", "properties": {"electron barrier": {"bar": "missed, with an error in a change of substrate of 0.63 eV, against a bar of 0.40 and 1.31 for predicting no change", "least_change_taken_as_resolved": "0.65 eV"}, "hole barrier": {"bar": "missed, with an error in a change of substrate of 0.80 eV, against a bar of 0.40 and 1.71 for predicting no change", "least_change_taken_as_resolved": "0.8 eV"}}, "failed": {"a barrier's change between two metals on one substrate": "an error of 0.44 eV, against a bar of 0.40 and 0.38 for predicting no change", "work of separation": "an error in a change of 1.04 J/m², against a bar of 0.45 and 0.54 for predicting no change"}}, "known_limit": "Against measurements of liquid metals on crystals with a gap, this method's works of separation did worse than predicting no change. They are those of ideal, clean faces, and can be many times the measured ones, above all on diamond, SiC and nitrides.", "warnings": ["Nothing tests how far the two crystals would react in time, or whether this interface could be grown. Other faces, endings or oxygen contents can give very different values."], "caution": "Some of these results are doubtful; see the notes after them.", "substrate": {"formula": "GeAsSe", "space_group": "Pnna", "lattice_lengths_A": [5.091, 10.189, 11.843], "face": "(001)", "cells_in_the_ending": 1, "outer_planes_before_relaxing": "As₂Se₂, Ge₃ at 1.6 Å, Ge at 1.8 Å", "on_the_relaxed_bare_face": "each element's outermost atom lies at a depth of 0.0 Å for Se, 0.3 Å for As and 1.5 Å for Ge", "hse06_gap_eV": 2.28, "r2scan_rvv10_gap_without_spin_orbit_coupling_eV": 1.83, "spin_orbit_coupling_included": true, "bare_ionisation_energy_eV": 6.04, "bare_electron_affinity_eV": 3.76}, "film": {"formula": "NiSi", "space_group": "Pnma", "lattice_lengths_A": [5.109, 3.329, 5.567], "face": "(001)", "cells_in_the_ending": 1, "outer_planes_before_relaxing": "Si, Ni at 0.6 Å, Ni at 1.3 Å, Si at 1.9 Å", "on_the_relaxed_bare_face": "each element's outermost atom lies at a depth of 0.0 Å for Si and 0.6 Å for Ni", "note": "The lattice lengths are the unstrained crystal's, and the bare levels the strained film's.", "bare_work_function_eV": 4.5}, "fit": "3 cells of NiSi(001) on 1 of GeAsSe(001), with [100] along [100], in 51.9 Å² and 108 atoms; the film is strained by +2.0% and −0.4% in the plane and −1.4% along its normal", "values": {"electron_barrier_eV": 1.2, "hole_barrier_eV": 1.08, "work_of_separation_J_per_m2": 0.88, "shortest_distance_across_A": 2.38, "interface_dipole_eV": -0.45}, "standard_errors": {}, "definitions": {"electron_barrier_eV": "The substrate's conduction edge less the Fermi level.", "hole_barrier_eV": "The Fermi level less the substrate's valence edge.", "work_of_separation_J_per_m2": "The energy to part the interface into two relaxed slabs, with the film still strained.", "shortest_distance_across_A": "The shortest distance between an atom of the substrate and one of the film.", "interface_dipole_eV": "How far joining raises the film's levels against the substrate's, from where a common vacuum level puts them."}, "search": ["the learned potential PET-MAD, with D3's dispersion, relaxed 32 placings, and has a work of separation of 0.91 J/m² for this one", "GeAsSe ends, before relaxing and in one cell of its face, in As₂Se₂, Ge₃ at 1.6 Å, Ge at 1.8 Å", "NiSi ends, before relaxing and in one cell of its face, in Si, Ni at 0.6 Å, Ni at 1.3 Å, Si at 1.9 Å"], "other_endings": [], "bonding": "shortest distance across 2.38 Å (Si–As, the film's atom first); contacts within 1.17 times their covalent radii and 0.7 Å of both atoms' shortest: Si–As 3.9 per nm² at 2.38–2.40 Å, Ni–Se 3.9 per nm² at 2.39–2.74 Å, Si–Se 1.9 per nm² at 2.40 Å, Ni–As 3.9 per nm² at 2.41–2.68 Å", "structure": {"cell_A": [[5.091, 0.0, 0.0], [0.0, 10.189, 0.0], [0.0, 0.0, 50.4]], "symbols": "Se Se As As Ge Ge Ge Ge As As Se Se Se Se As As Ge Ge Ge Ge As As Se Se Se Se As As Ge Ge Ge Ge As As Se Se Se Se As As Ge Ge Ge Ge As As Se Se Si Ni Ni Si Si Ni Ni Si Si Ni Ni Si Si Ni Ni Si Si Ni Ni Si Si Ni Ni Si Si Ni Ni Si Si Ni Ni Si Si Ni Ni Si Si Ni Ni Si Si Ni Ni Si Si Ni Ni Si Si Ni Ni Si Si Ni Ni Si Si Ni Ni Si", "substrate_atoms": 48, "positions_from_the_learned_potential_A": [[4.74, 1.58, 7.51], [2.9, 8.61, 7.51], [0.4, 5.96, 7.79], [2.15, 4.23, 7.79], [3.82, 10.19, 9.0], [1.52, 7.64, 9.19], [1.03, 2.56, 9.19], [3.82, 5.1, 9.39], [0.41, 9.31, 10.59], [2.15, 0.88, 10.59], [4.72, 3.49, 10.87], [2.92, 6.7, 10.87], [0.36, 6.69, 13.49], [2.18, 3.5, 13.49], [4.69, 0.87, 13.73], [2.95, 9.32, 13.73], [1.27, 5.09, 14.98], [3.6, 2.55, 15.15], [4.04, 7.64, 15.15], [1.27, 0.0, 15.33], [4.69, 4.22, 16.58], [2.95, 5.97, 16.58], [0.36, 8.6, 16.81], [2.18, 1.59, 16.81], [4.73, 1.59, 19.41], [2.91, 8.6, 19.41], [0.4, 5.97, 19.65], [2.15, 4.22, 19.65], [3.82, 0.0, 20.9], [1.5, 7.64, 21.07], [1.05, 2.55, 21.07], [3.82, 5.09, 21.25], [0.4, 9.32, 22.5], [2.15, 0.87, 22.5], [4.73, 3.5, 22.73], [2.91, 6.69, 22.73], [5.06, 6.43, 25.3], [2.32, 3.54, 25.42], [4.92, 0.89, 25.62], [3.14, 9.3, 25.65], [1.69, 5.53, 26.64], [3.9, 2.67, 26.96], [3.67, 7.27, 27.11], [1.58, 0.14, 27.17], [0.18, 4.23, 28.29], [3.66, 5.8, 29.38], [0.82, 8.74, 28.77], [2.89, 1.39, 28.78], [3.01, 6.71, 42.89], [4.47, 5.01, 42.57], [1.97, 5.01, 41.92], [0.43, 6.71, 41.5], [3.68, 5.01, 40.41], [2.11, 6.71, 39.93], [4.68, 6.71, 39.26], [1.18, 5.01, 38.7], [2.99, 6.7, 37.75], [4.59, 5.01, 37.2], [2.04, 5.01, 36.52], [0.45, 6.7, 35.97], [3.72, 4.97, 35.01], [2.15, 6.7, 34.49], [4.7, 6.68, 33.83], [1.18, 4.99, 33.29], [3.04, 6.71, 32.36], [4.56, 4.83, 31.83], [2.01, 5.2, 31.09], [0.24, 6.67, 30.83], [3.01, 10.1, 42.89], [4.47, 8.41, 42.57], [1.97, 8.4, 41.92], [0.43, 10.1, 41.5], [3.68, 8.4, 40.41], [2.11, 10.1, 39.93], [4.68, 10.1, 39.26], [1.18, 8.4, 38.7], [2.99, 10.1, 37.75], [4.59, 8.4, 37.2], [2.04, 8.4, 36.52], [0.45, 10.1, 35.97], [3.73, 8.44, 34.98], [2.12, 10.15, 34.41], [4.65, 10.18, 33.78], [1.16, 8.43, 33.32], [2.99, 10.12, 32.13], [4.52, 8.44, 31.92], [1.92, 8.23, 31.12], [0.47, 10.05, 30.76], [3.01, 3.31, 42.89], [4.47, 1.61, 42.57], [1.97, 1.61, 41.92], [0.43, 3.31, 41.5], [3.68, 1.61, 40.41], [2.11, 3.31, 39.93], [4.68, 3.31, 39.26], [1.18, 1.61, 38.7], [2.99, 3.31, 37.75], [4.59, 1.61, 37.2], [2.04, 1.61, 36.52], [0.45, 3.31, 35.97], [3.72, 1.62, 35.04], [2.12, 3.27, 34.43], [4.64, 3.26, 33.8], [1.15, 1.62, 33.15], [2.92, 3.31, 32.19], [4.57, 1.76, 31.6], [1.96, 1.6, 30.96], [0.69, 3.42, 30.51]], "relaxed_positions_A": [[4.74, 1.58, 7.51], [2.9, 8.61, 7.51], [0.4, 5.96, 7.79], [2.15, 4.23, 7.79], [3.82, 10.19, 9.0], [1.52, 7.64, 9.19], [1.03, 2.56, 9.19], [3.82, 5.1, 9.39], [0.41, 9.31, 10.59], [2.15, 0.88, 10.59], [4.72, 3.49, 10.87], [2.92, 6.7, 10.87], [0.36, 6.69, 13.49], [2.18, 3.5, 13.49], [4.69, 0.87, 13.73], [2.95, 9.32, 13.73], [1.27, 5.09, 14.98], [3.6, 2.55, 15.15], [4.04, 7.64, 15.15], [1.27, 0.0, 15.33], [4.69, 4.22, 16.58], [2.95, 5.97, 16.58], [0.36, 8.6, 16.81], [2.18, 1.59, 16.81], [4.73, 1.59, 19.41], [2.91, 8.6, 19.41], [0.4, 5.97, 19.65], [2.15, 4.22, 19.65], [3.82, 0.0, 20.9], [1.5, 7.64, 21.07], [1.05, 2.55, 21.07], [3.82, 5.09, 21.25], [0.4, 9.32, 22.5], [2.15, 0.87, 22.5], [4.73, 3.5, 22.73], [2.91, 6.69, 22.73], [5.16, 6.53, 25.3], [2.28, 3.53, 25.44], [4.88, 0.93, 25.57], [3.14, 9.33, 25.55], [1.73, 5.54, 26.7], [3.85, 2.65, 26.98], [3.78, 7.39, 27.1], [1.55, 0.12, 27.09], [0.16, 4.2, 28.28], [3.68, 5.77, 29.44], [0.72, 8.78, 28.73], [2.86, 1.32, 28.76], [3.0, 6.71, 42.91], [4.46, 5.01, 42.6], [1.96, 5.01, 41.95], [0.43, 6.71, 41.52], [3.68, 5.01, 40.44], [2.11, 6.71, 39.95], [4.68, 6.71, 39.28], [1.17, 5.01, 38.73], [2.99, 6.71, 37.78], [4.58, 5.01, 37.22], [2.04, 5.01, 36.54], [0.44, 6.71, 35.99], [3.72, 4.98, 35.03], [2.14, 6.71, 34.5], [4.69, 6.67, 33.84], [1.17, 5.0, 33.27], [3.03, 6.72, 32.35], [4.57, 4.81, 31.78], [2.02, 5.18, 31.08], [0.28, 6.69, 30.84], [3.0, 10.11, 42.91], [4.46, 8.41, 42.6], [1.96, 8.41, 41.95], [0.43, 10.11, 41.52], [3.68, 8.41, 40.44], [2.11, 10.11, 39.95], [4.68, 10.11, 39.28], [1.17, 8.41, 38.73], [2.99, 10.1, 37.78], [4.58, 8.41, 37.22], [2.04, 8.41, 36.54], [0.44, 10.11, 35.99], [3.73, 8.43, 35.01], [2.12, 10.14, 34.44], [4.65, 10.17, 33.8], [1.16, 8.43, 33.32], [3.02, 10.12, 32.14], [4.52, 8.42, 31.93], [1.93, 8.28, 31.14], [0.41, 10.05, 30.75], [3.0, 3.31, 42.91], [4.46, 1.62, 42.6], [1.96, 1.62, 41.95], [0.43, 3.31, 41.52], [3.68, 1.62, 40.44], [2.11, 3.31, 39.95], [4.68, 3.31, 39.28], [1.17, 1.62, 38.73], [2.99, 3.31, 37.78], [4.58, 1.61, 37.22], [2.04, 1.61, 36.54], [0.44, 3.31, 35.99], [3.72, 1.62, 35.05], [2.11, 3.28, 34.43], [4.64, 3.28, 33.8], [1.15, 1.61, 33.17], [2.91, 3.29, 32.18], [4.58, 1.77, 31.62], [1.96, 1.57, 30.96], [0.7, 3.38, 30.47]], "largest_force_eV_per_A": 0.033}, "notes_on_the_results": {"warnings": ["The joined cell has rearranged, moving an atom of As in GeAsSe by 1.3 Å, and another search could end elsewhere."]}, "run_times": ["structure search with the learned potential PET-MAD and D3 (108 atoms): 193 s on 16 vCPUs (AMD EPYC).", "r²SCAN+rVV10 potentials and edges of a bulk crystal in our DFT code (24 atoms): 32 s on 16 vCPUs (Intel Xeon).", "HSE06 band edges of a bulk crystal in our DFT code (24 atoms): 33 s on 60 vCPUs (Intel Xeon).", "r²SCAN+rVV10 relaxation of a slab in our DFT code, 3 runs (48 to 108 atoms): 47 to 417 s each on 16 vCPUs (AMD EPYC).", "r²SCAN+rVV10 single point of a slab in our DFT code, 3 runs (48 to 108 atoms): 55 to 283 s each on 16 vCPUs (AMD EPYC)."]}